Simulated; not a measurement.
{"formula": "RbSr2AtO6", "space_group": "R-3", "property": "orbital make-up of the electronic states", "method": {"name": "r²SCAN, with Löwdin's projections of the states", "program": "our DFT code", "known_error": "In our tests on 61 crystals, our DFT code and VASP agreed within 0.05 eV on a centre and 1 point on a share nine times in ten, but another choice of orbitals often changes a share by 10 to 60% of itself, and typically moves a centre by 0.1 eV, or by 0.3 for an early metal's d and 0.7 for a metal's p."}, "notes": ["Our DFT code projects the states on free atoms' orbitals, made orthogonal by Löwdin's method, and our own script averages over energy, so counts and shares are approximate.", "A shell's centre is the mean energy of the middle 80% of its filled states, over all its element's atoms, and its marks are the means around their 10% and 90% points. Its count includes its share of the bonds, so a formally empty shell has one too.", "What a shell has below the lowest energy that is counted, as in the 2s bands of N, O and F, is left out, so its count can be short.", "Energies are from the valence-band top, and states are counted down to −12 eV, or −17 for Rb 4p. A shell may have gaps between its marks, so its centre is a mean and needn't be a level. Weight in a distant band can pull a mark far out, and the centre too.", "The shares of the highest filled and the lowest empty state are means over any states that are degenerate with them. Those within 0.3 eV can differ, since a flatter band nearby can outweigh that state.", "The rest of the states lies in shells that aren't named, such as most elements' outer s, or in no orbital, as between the atoms. Most metals' empty p shells aren't projected on, so their neighbours' counts and shares take in part of that weight.", "The empty d shell of Sr is projected on for the shares, and not for the counts.", "The d shell of Sr is wide enough to take in part of the neighbours' states, so its weight in the filled states can be too high.", "These states are calculated without spin–orbit coupling, which would split At 6p and Rb 4p.", "The remaining notes are on the crystal's structure and ground state.", "Nearly all the compounds of At from which the hull is built are copies of like elements' compounds, so a missing competing phase is likelier than usual.", "Spin–orbit coupling, left out unless a result names it, is strong in At. In our r²SCAN tests it raised four astatides' formation energies by 0.2 eV per At atom, lowered KAtF₄'s by as much, and narrowed the astatides' gaps by up to 0.9 eV.", "The gap in r²SCAN is typically 20 to 30% too narrow, by our tests."], "structure": {"cell": {"a": 6.41, "c": 14.934}, "sites": [["Rb", "3a", 0, 0, 0], ["Sr", "6c", 0, 0, 0.2751], ["At", "3b", 0, 0, 0.5], ["O", "18f", 0.0041, 0.2519, 0.4201]], "relaxed_in": "r²SCAN", "starting_structure": "a guess, made by putting other elements into another crystal's structure, with its cell estimated from like compounds, by learned potentials and a fit to DFT's volumes"}, "values": {"filled_shells": {"Rb 4p": {"electrons_per_atom": 6.0, "centre_eV": -8.82, "lower_mark_eV": -8.9, "upper_mark_eV": -8.5}, "At 6p": {"electrons_per_atom": 1.5, "centre_eV": -4.82, "lower_mark_eV": -5.0, "upper_mark_eV": -4.7}, "O 2p": {"electrons_per_atom": 5.1, "centre_eV": -1.46, "lower_mark_eV": -4.2, "upper_mark_eV": -0.2}}, "shares_within_0.3_eV_of_the_valence_band_top_percent": {"O 2p": 96, "Sr 4d": 2, "the rest": 2}, "shares_within_0.3_eV_of_the_conduction_band_bottom_percent": {"O 2p": 63, "Sr 4d": 4, "the rest": 33}, "shares_of_the_highest_filled_state_percent": {"O 2p": 97, "Sr 4d": 1, "the rest": 2}, "shares_of_the_lowest_empty_state_percent": {"O 2p": 58, "Sr 4d": 4, "the rest": 38}}, "ground_state": {"method": "r²SCAN", "program": "our DFT code", "energy_above_hull_meV_per_atom": 21, "magnetic_order": "none"}, "notes_on_the_results": {"notes": ["The highest energy at which Rb 4p holds most of the states is −8.60 eV, and the next band begins 3.50 eV above that."]}, "run_times": {"this_property": ["Our DFT code, r²SCAN single point with density of states, 2 runs (10 atoms, 5×5×5 k-mesh, 11×11×11 k-mesh for the density of states): 20 to 21 s each on 16 vCPUs (Intel Xeon).", "Of these, the runs added for the analysis of the shells (methods run: r²SCAN) used 5.6 vCPU-minutes.", "Of these, the runs added for the analysis of the band edges (methods run: r²SCAN) used 5.3 vCPU-minutes.", "A calculation may also rest on runs that weren't added for it."]}}